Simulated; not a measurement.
{"material": "P4mm BaTiO₃(100) on Fd-3m Co₃O₄(100)", "family": "junctions of semiconductors and insulators", "design": {"substrate": "Co3O4", "film": "BaTiO3", "fit": 1}, "method": "One abrupt interface between two stoichiometric slabs in vacuum, at 0 K, with the film strained to the substrate. The bulk runs that line the slabs up are on that build too, but HSE06's edges are from an earlier one, and keep the places that they have there against the middle of r²SCAN+rVV10's gap. Indices are on the axes of each space group's standard setting. Each crystal was relaxed beforehand in r²SCAN+rVV10 in VASP. The learned potential PET-MAD ranked its faces and endings, and with D3 chose the arrangement, and but for magnetic metals and some other magnets set the film's thinning and inner displacements and each slab's far face, which DFT at first holds as they are. On earlier builds of our DFT code (PAW, 480 eV, dipole correction), r²SCAN+rVV10 first relaxed up to 6 Å on each side of the interface, and the same atoms of each slab alone, for up to three pairs of endings. The reported pair is the one that then had the highest work of separation less the cost of its two cuts, which is the potential's less what the bare slabs gain in DFT. Our DFT code's own optimiser moved every atom of the film, in the joined cell and alone, and the substrate's outer layers in the joined cell. The bare substrate stayed as it was. Band edges are those of the unstrained bulk crystals in HSE06, plus any spin–orbit shift, lined up by the atoms' potentials in each slab's middle, and followed to the interface along any field there. The spin–orbit shifts of BaTiO₃ are from r²SCAN in VASP.", "check_against_measurements": {"summary": "The valence offsets were compared with published measurements on 103 pairs, whatever face was measured, and the conduction offsets on 40, many of them derived from measured gaps. They were 0.91 and 0.93 eV off (root mean square). Half of the valence offsets were within 0.38 eV, but 19 missed by over 1 eV, and the worst by 3.9 eV. Sorted afterwards, those with a face that is said to be made neutral by a partly filled plane, or with a warning of a field, did no better than predicting no change, and those with a gap of over 6 eV were about 1.2 eV off. The work and the dipole are unchecked. About a fifth of the library was added after this comparison: most of its magnets, ordered alloys and semimetals, every crystal of over 24 atoms, and those with Pr, Nd or a noble gas.", "properties": {"valence offset": {"bar": "missed, with a mean error in a change of 0.92 eV, against a bar of 0.35 and 1.76 for predicting no change", "least_change_taken_as_resolved": "0.95 eV"}, "conduction offset": {"bar": "missed, with a mean error in a change of 0.70 eV, against a bar of 0.35 and 1.42 for predicting no change", "least_change_taken_as_resolved": "0.95 eV"}}}, "known_limit": "Our DFT code often warns that a k-mesh, which is shifted off Γ, lacks the crystal's symmetry. For 107 bulk crystals with that warning, the HSE06 gaps were within 0.1 eV of VASP's. Its effect on the slabs is untested.", "warnings": ["HSE06 can miss a magnet's gap by over 1 eV. It makes those of iron(III)'s and chromium(III)'s oxides too wide, and those of manganese(II)'s compounds too narrow.", "Nothing tests how far the two crystals would react in time, or whether this interface could be grown. Other faces, endings or oxygen contents can give very different values."], "caution": "Some of these results are doubtful; see the notes after them.", "substrate": {"formula": "Co3O4", "space_group": "Fd-3m", "lattice_lengths_A": [8.024, 8.024, 8.024], "face": "(100)", "cells_in_the_ending": 1, "outer_planes_before_relaxing": "CoO₂, Co at 1.1 Å, Co₂O₄ at 2.1 Å (the cut goes through a plane of Co₂O₄, and leaves it partly filled, with CoO₂)", "on_the_relaxed_bare_face": "each element's outermost atom lies at a depth of 0.0 Å for O and 0.3 Å for Co", "space_group_note": "The group is that without the spins. The cell was relaxed in a magnetic order of lower symmetry.", "hse06_gap_eV": 3.2, "r2scan_rvv10_gap_without_spin_orbit_coupling_eV": 1.09, "spin_orbit_coupling_included": false, "bare_ionisation_energy_eV": 7.33, "bare_electron_affinity_eV": 4.13}, "film": {"formula": "BaTiO3", "space_group": "P4mm", "lattice_lengths_A": [3.976, 3.976, 4.038], "face": "(100)", "cells_in_the_ending": 1, "outer_planes_before_relaxing": "TiO₂, BaO at 2.0 Å", "on_the_relaxed_bare_face": "each element's outermost atom lies at a depth of 0.0 Å for O, 0.1 Å for Ti and 1.9 Å for Ba", "note": "The lattice lengths are the unstrained crystal's, and the bare levels the strained film's.", "hse06_gap_eV": 3.28, "r2scan_rvv10_gap_without_spin_orbit_coupling_eV": 2.21, "spin_orbit_coupling_included": true, "bare_ionisation_energy_eV": 7.35, "bare_electron_affinity_eV": 4.07}, "fit": "2 cells of BaTiO₃(100) on 1 of Co₃O₄(100), with [011] along [011], in 32.2 Å² and 127 atoms; the film is strained by +0.9% and −0.6% in the plane, and started at +0.5% along its normal", "values": {"valence_offset_eV": null, "conduction_offset_eV": null, "work_of_separation_J_per_m2": null, "shortest_distance_across_A": null, "interface_dipole_eV": null, "alignment": null}, "standard_errors": {}, "definitions": {"valence_offset_eV": "The film's valence edge less the substrate's.", "conduction_offset_eV": "The film's conduction edge less the substrate's.", "work_of_separation_J_per_m2": "The energy to part the interface into two relaxed slabs, with the film still strained.", "shortest_distance_across_A": "The shortest distance between an atom of the substrate and one of the film.", "interface_dipole_eV": "How far joining raises the film's levels against the substrate's, from where a common vacuum level puts them."}, "search": ["Co₃O₄ ends, before relaxing and in one cell of its face, in CoO₂, Co at 1.1 Å, Co₂O₄ at 2.1 Å (the cut goes through a plane of Co₂O₄, and leaves it partly filled, with CoO₂)", "BaTiO₃ ends, before relaxing and in one cell of its face, in TiO₂, BaO at 2.0 Å", "the potential has no spin, and was given Ni in place of Co", "in the search, magnetic Co₃O₄ kept its bulk's structure throughout"], "other_endings": null, "bonding": null, "magnetism": ["bulk Co₃O₄ is antiferromagnetic, with 2.5 µB on Co, which came lowest from 2 collinear starts in VASP's r²SCAN before it was relaxed, by 16 meV for each magnetic atom; longer and non-collinear orders weren't tried, and the real crystal's may differ", "in our DFT code, by Hirshfeld's partition and not in VASP's spheres, its magnetic atoms nearest the interface have 2.6 µB on Co, against 2.6 µB on Co at the bare face; inside the slab they have 2.5 µB on Co", "Co₃O₄'s cells are counted as magnetic ones, and its slab's moments needn't cancel", "with spins started as in the bulk, the joined cell has −1.0 µB, and its parts −3.0"], "moments_of_the_structures_atoms_bohr_magnetons": [-0.55, 0.69, -0.0, -2.71, 0.13, -0.0, -0.04, -0.02, -0.09, -0.08, 2.49, -0.07, -0.07, -0.0, -0.0, 0.05, 0.06, -2.53, 0.06, 0.06, -0.0, -0.0, -0.06, -0.06, 2.52, -0.06, -0.06, -0.0, -0.0, 0.06, 0.06, -2.52, 0.06, 0.06, -0.0, -0.0, -0.06, -0.06, 2.52, -0.06, -0.06, -0.0, -0.0, 0.06, 0.06, -2.52, 0.06, 0.06, -0.0, -0.0, -0.06, -0.06, 2.52, -0.06, -0.06, -0.0, -0.0, 0.06, 0.06, -2.52, 0.06, 0.06, -0.01, 0.0, -0.08, -0.06, 2.53, -0.06, -0.07, 0.03, -0.09, 0.06, 0.17, -2.55, 0.11, 1.59, -0.03, -0.0, 0.0, 0.0, 0.0, 0.0, 0.0, 0.0, 0.0, 0.0, 0.0, -0.0, 0.0, 0.0, -0.0, 0.0, -0.0, 0.0, -0.0, 0.0, -0.0, 0.0, -0.0, -0.0, 0.01, 0.11, -0.0, 0.0, -0.0, 0.0, 0.0, 0.0, 0.0, 0.0, 0.0, -0.0, -0.0, 0.0, -0.0, -0.0, -0.0, 0.0, 0.0, -0.0, 0.0, 0.0, 0.0, -0.0, -0.01, 0.01, -0.01], "structure": {"cell_A": [[5.674, 0.0, 0.0], [0.0, 5.674, 0.0], [0.0, 0.0, 56.0]], "symbols": "O Co O Co O O Co Co O O Co O O Co Co O O Co O O Co Co O O Co O O Co Co O O Co O O Co Co O O Co O O Co Co O O Co O O Co Co O O Co O O Co Co O O Co O O Co Co O O Co O O Co Co O O Co O Co O Ba O Ti O O Ba O Ti O O Ba O Ti O O Ba O Ti O O Ba O Ti O O Ba O Ti O O Ba O Ti O O Ba O Ti O O Ba O Ti O O Ba O Ti O O", "substrate_atoms": 77, "positions_from_the_learned_potential_A": [[4.11, 5.67, 7.02], [2.84, 1.42, 7.12], [1.56, 2.84, 7.22], [-0.0, 5.67, 8.12], [2.84, 4.11, 9.02], [2.84, 1.56, 9.02], [1.42, 2.84, 9.13], [4.26, 2.84, 9.13], [-0.0, 1.56, 9.23], [-0.0, 4.11, 9.23], [2.84, 5.67, 10.13], [4.4, 2.84, 11.03], [1.27, 2.84, 11.03], [0.0, 4.26, 11.13], [5.67, 1.42, 11.13], [1.27, 5.67, 11.24], [4.4, 5.67, 11.24], [2.84, 2.84, 12.14], [0.0, 1.27, 13.04], [0.0, 4.4, 13.04], [4.26, 5.67, 13.14], [1.42, -0.0, 13.14], [2.84, 4.4, 13.24], [2.84, 1.27, 13.24], [0.0, 2.84, 14.14], [1.56, -0.0, 15.04], [4.11, -0.0, 15.04], [2.84, 1.42, 15.14], [2.84, 4.26, 15.14], [4.11, 2.84, 15.25], [1.56, 2.84, 15.25], [5.67, -0.0, 16.15], [2.84, 4.11, 17.05], [2.84, 1.56, 17.05], [1.42, 2.84, 17.15], [4.26, 2.84, 17.15], [0.0, 1.56, 17.25], [0.0, 4.11, 17.25], [2.84, -0.0, 18.15], [4.4, 2.84, 19.05], [1.27, 2.84, 19.05], [-0.0, 4.26, 19.16], [-0.0, 1.42, 19.16], [1.27, -0.0, 19.26], [4.4, -0.0, 19.26], [2.84, 2.84, 20.16], [0.0, 1.27, 21.06], [0.0, 4.4, 21.06], [4.26, 5.67, 21.16], [1.42, -0.0, 21.16], [2.84, 4.4, 21.27], [2.84, 1.27, 21.27], [0.0, 2.84, 22.17], [1.56, -0.0, 23.06], [4.11, 5.67, 23.06], [2.84, 1.42, 23.17], [2.84, 4.26, 23.17], [4.11, 2.84, 23.27], [1.56, 2.84, 23.27], [0.0, 0.0, 24.17], [2.84, 4.11, 25.07], [2.84, 1.56, 25.07], [1.42, 2.84, 25.17], [4.26, 2.84, 25.17], [0.0, 1.56, 25.28], [0.0, 4.11, 25.28], [2.84, 5.67, 26.18], [4.4, 2.84, 27.08], [1.27, 2.84, 27.08], [0.0, 4.26, 27.18], [-0.0, 1.42, 27.18], [1.27, 5.67, 27.28], [4.4, 5.67, 27.28], [2.84, 2.84, 28.18], [0.0, 4.4, 29.08], [1.42, 5.67, 29.19], [2.84, 1.27, 29.29], [2.69, 4.33, 48.94], [5.59, 4.33, 48.98], [5.49, 4.33, 47.1], [4.17, 0.06, 47.08], [1.34, 0.09, 47.08], [2.69, 4.33, 45.04], [5.6, 4.33, 45.03], [5.44, 4.33, 43.1], [4.23, 0.05, 43.05], [1.38, 0.1, 43.05], [2.69, 4.33, 41.07], [5.61, 4.32, 41.04], [5.44, 4.33, 39.1], [4.23, 0.05, 39.05], [1.38, 0.1, 39.05], [2.69, 4.33, 37.07], [5.61, 4.32, 37.04], [5.44, 4.33, 35.03], [4.21, 0.04, 35.08], [1.37, 0.1, 35.09], [2.67, 4.38, 33.06], [5.62, 4.32, 33.09], [5.38, 4.36, 31.04], [4.22, 5.67, 31.24], [1.36, 0.01, 30.98], [5.53, 1.5, 48.94], [2.76, 1.49, 48.98], [2.65, 1.49, 47.1], [1.34, 2.89, 47.08], [4.17, 2.93, 47.08], [5.53, 1.5, 45.04], [2.76, 1.49, 45.03], [2.6, 1.5, 43.1], [1.39, 2.89, 43.05], [4.22, 2.93, 43.05], [5.53, 1.49, 41.07], [2.77, 1.49, 41.04], [2.6, 1.5, 39.1], [1.39, 2.89, 39.05], [4.22, 2.93, 39.05], [5.53, 1.49, 37.07], [2.77, 1.49, 37.04], [2.61, 1.49, 35.08], [1.37, 2.88, 35.08], [4.21, 2.93, 35.06], [5.55, 1.49, 33.04], [2.75, 1.45, 33.11], [2.71, 1.68, 31.17], [1.38, 2.85, 31.19], [4.16, 2.91, 31.14]], "relaxed_positions_A": [[4.11, 5.67, 7.02], [2.84, 1.42, 7.12], [1.56, 2.84, 7.22], [0.0, 5.67, 8.12], [2.84, 4.11, 9.02], [2.84, 1.56, 9.02], [1.42, 2.84, 9.13], [4.26, 2.84, 9.13], [0.0, 1.56, 9.23], [0.0, 4.11, 9.23], [2.84, 5.67, 10.13], [4.4, 2.84, 11.03], [1.27, 2.84, 11.03], [0.0, 4.26, 11.13], [5.67, 1.42, 11.13], [1.27, 5.67, 11.24], [4.4, 5.67, 11.24], [2.84, 2.84, 12.14], [0.0, 1.27, 13.04], [0.0, 4.4, 13.04], [4.26, 5.67, 13.14], [1.42, 0.0, 13.14], [2.84, 4.4, 13.24], [2.84, 1.27, 13.24], [0.0, 2.84, 14.14], [1.56, 0.0, 15.04], [4.11, 0.0, 15.04], [2.84, 1.42, 15.14], [2.84, 4.26, 15.14], [4.11, 2.84, 15.25], [1.56, 2.84, 15.25], [5.67, 0.0, 16.15], [2.84, 4.11, 17.05], [2.84, 1.56, 17.05], [1.42, 2.84, 17.15], [4.26, 2.84, 17.15], [0.0, 1.56, 17.25], [0.0, 4.11, 17.25], [2.84, 0.0, 18.15], [4.4, 2.84, 19.05], [1.27, 2.84, 19.05], [0.0, 4.26, 19.16], [0.0, 1.42, 19.16], [1.27, 0.0, 19.26], [4.4, 0.0, 19.26], [2.84, 2.84, 20.16], [0.0, 1.27, 21.06], [0.0, 4.4, 21.06], [4.26, 5.67, 21.16], [1.42, 0.0, 21.16], [2.84, 4.4, 21.27], [2.84, 1.27, 21.27], [0.0, 2.84, 22.17], [1.56, 0.0, 23.06], [4.11, 5.67, 23.06], [2.84, 1.42, 23.17], [2.84, 4.26, 23.17], [4.11, 2.84, 23.27], [1.56, 2.84, 23.27], [-0.0, -0.02, 24.17], [2.84, 4.1, 25.07], [2.84, 1.56, 25.07], [1.42, 2.84, 25.17], [4.26, 2.83, 25.17], [0.01, 1.58, 25.23], [0.0, 4.1, 25.29], [2.88, 5.66, 26.21], [4.41, 2.81, 27.07], [1.27, 2.82, 27.08], [-0.02, 4.24, 27.21], [-0.01, 1.37, 27.13], [1.27, 5.65, 27.28], [4.47, 5.67, 27.2], [2.85, 2.61, 28.11], [0.16, 4.29, 29.07], [1.4, 5.56, 29.16], [2.65, 1.17, 29.21], [2.68, 4.21, 48.83], [5.58, 4.21, 48.87], [5.47, 4.21, 46.98], [4.16, -0.06, 46.96], [1.33, -0.02, 46.96], [2.68, 4.21, 44.93], [5.58, 4.21, 44.94], [5.44, 4.21, 42.96], [4.18, -0.07, 42.96], [1.35, -0.01, 42.96], [2.67, 4.21, 40.97], [5.59, 4.21, 40.98], [5.43, 4.21, 38.99], [4.19, -0.07, 38.99], [1.35, -0.01, 38.99], [2.67, 4.22, 37.01], [5.58, 4.21, 37.01], [5.43, 4.22, 35.01], [4.19, -0.07, 35.03], [1.35, -0.01, 35.02], [2.66, 4.26, 33.02], [5.59, 4.2, 33.03], [5.36, 4.24, 31.05], [4.2, 5.55, 31.14], [1.34, -0.09, 30.94], [5.51, 1.38, 48.83], [2.74, 1.38, 48.88], [2.63, 1.38, 46.98], [1.33, 2.78, 46.96], [4.16, 2.81, 46.96], [5.51, 1.38, 44.93], [2.74, 1.38, 44.94], [2.6, 1.38, 42.97], [1.35, 2.77, 42.96], [4.18, 2.82, 42.96], [5.51, 1.38, 40.97], [2.75, 1.38, 40.97], [2.6, 1.38, 39.0], [1.35, 2.77, 38.99], [4.19, 2.82, 38.99], [5.51, 1.38, 37.0], [2.75, 1.38, 37.01], [2.6, 1.39, 35.04], [1.35, 2.77, 35.02], [4.19, 2.82, 35.01], [5.54, 1.38, 33.0], [2.75, 1.35, 33.06], [2.7, 1.57, 31.13], [1.37, 2.74, 31.16], [4.14, 2.79, 31.02]], "largest_force_eV_per_A": 0.042}, "notes_on_the_results": {"warnings": ["Alone, the slab of Co₃O₄ has states deep in its gap, as a face that isn't fully reconstructed does. Its bare levels, the dipole and the work may therefore be far from a real surface's, and so may the line-up where the crystals hardly bond.", "The film is thin, and has vacuum above it, so one under an electrode could keep more polarisation. Where the cell is wide enough, it may have lost its field by splitting into columns that are polarised in opposite directions, in a pattern that depends on the cell and can differ between the joined cell and the film alone. The comparison with measurements had nearly rigid films, and doesn't test a freed one.", "The pairs of endings were ranked with nearly rigid films, and another could come first if its film were freed too. The standard errors don't allow for that, or for a tie.", "Only the first pair of endings had its film freed, so the others' values aren't given."], "why_null": "Values of valence_offset_eV, conduction_offset_eV, work_of_separation_J_per_m2, shortest_distance_across_A, interface_dipole_eV, alignment, other_endings and bonding that aren't known to be sound are left out."}, "run_times": ["structure search with the learned potential PET-MAD and D3 (127 atoms): 222 s on 16 vCPUs (Intel Xeon).", "r²SCAN+rVV10 potentials and edges of a bulk crystal in our DFT code, 2 runs (5 to 14 atoms): 7 to 15 s each on 16 vCPUs (AMD EPYC, Intel Xeon).", "HSE06 band edges of a bulk crystal in our DFT code, 2 runs (5 to 14 atoms): 14 to 31 s each on 16 vCPUs (AMD EPYC, Intel Xeon).", "r²SCAN+rVV10 relaxation of a slab in our DFT code, 8 runs (50 to 127 atoms): 60 to 4,300 s each on 16 vCPUs (AMD EPYC, Intel Xeon).", "r²SCAN+rVV10 single point of a slab in our DFT code, 5 runs (50 to 127 atoms): 28 to 1,055 s each on 16 vCPUs (Intel Xeon).", "r²SCAN+rVV10 single point of a slab, with spin, in our DFT code, 3 runs (77 to 127 atoms): 1,402 to 4,303 s each on 16 vCPUs (Intel Xeon).", "r²SCAN+rVV10 single point of a slab in our DFT code, 2 runs (50 atoms): 29 to 87 s each on 8 vCPUs (AMD EPYC, Intel Xeon).", "potentials and band edges of a bulk crystal in our DFT code, in r²SCAN+rVV10, 2 runs (5 to 14 atoms): 9 to 16 s each on 16 vCPUs (AMD EPYC, Intel Xeon).", "r²SCAN+rVV10 relaxation of a slab in our DFT code, by its own optimiser, 2 runs (50 to 127 atoms): 58 to 1,680 s each on 32 vCPUs (Intel Xeon).", "HSE06 band edges of Co₃O₄, at listed points and over the zone, in our DFT code (14 atoms): 63 s on 16 vCPUs (AMD EPYC).", "HSE06 band edges of BaTiO₃, at listed points and over the zone, in our DFT code (5 atoms): 11 s on 16 vCPUs (AMD EPYC)."]}